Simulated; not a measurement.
{"film": "amorphous In–Zn oxide (In:Zn = 1:1)", "defect": "an added N₂ molecule", "series": "N₂ molecules in amorphous In–Zn oxide (In:Zn = 1:1), from site to site", "method": "Plane-wave PAW DFT in our DFT code, at the one k-point (¼, ¼, ¼) and at the film's own fixed lattice. r²SCAN found the structures, with the middle of a smooth cutoff at 330 eV in the searches and then at 540 eV. HSE06, DD-PBE0 and HISS are single points at those structures, at 510 eV. DD-PBE0 has 1/ε∞ = 0.248 of exact exchange, by the film's calculated ε∞, and HISS is a double range-separated hybrid. An even number of electrons was relaxed without spin, and then tested for a lower magnetic state in r²SCAN, but not in the hybrids. \"HSE06, relaxed\" is no single point, but has each structure converged again in HSE06. At each charge DFT relaxed starting structures about the site. Where a first round of those gave a form of the wanted sort, with an even number of electrons, a learned potential proposed more. The lowest form of that sort was taken, which needn't be the lowest in the cell. Where hops were searched, it then settled, step by step, into any lower minimum that it reaches with its charge kept, either over less than 0.2 eV or, if that minimum is no hop away, by a way no higher than its lowest hop. The film wasn't annealed about it. Only whole, neutral N₂ was searched. The first starts lay within about 3.5 Å of the chosen O, and were followed wherever they relaxed to. No dispersion correction was added, which would lower a molecule's energy in the film. Its turning and rattling are treated as harmonic vibrations, which is crude in a wide void. A formation energy counts from the free molecule at rest. The edges are from a 2×2×2 mesh through Γ. Electrons that spread over more than a quarter of the atoms are the band's, and give no value. Atoms' charges and spins, lengths and harmonic wavenumbers are r²SCAN's, the last with all but the defect's own atoms held. A free energy adds the ideal gases, those atoms' modes and an O₂'s spin states, less the chosen O's three modes for each O of the film that those atoms include or replace, and no other change in the film's vibrations or edges. To see whether the glass itself had relaxed, each of r²SCAN's forms was undone and relaxed, which can miss a gain. A form one hop away wasn't, and may include one. It's the end of a hop that was recorded, and others may end lower. In, Ga and Zn count as bonded to O, F or N within 2.65, 2.35 and 2.5 Å, and to Cl within 0.35 more. Two anions are bonded within 2.1 Å, or 2.3 with Cl. A metal's count of O leaves out an added O₂. Its bond to O is broken or made if it passes that length by 0.15 Å on both sides. Coordinates are in Å from the middle of the defect's anions, or from the O that has most of a lone hole, as are a form's distances to the chosen site and to other forms. The film's change leaves out any atom that is added or taken out, with its bonds.", "film's_making": "The film is modelled by 7 cubic, periodic and stoichiometric cells of 162 atoms, with no surface and no hydrogen of their own. A learned potential cooled each from a melt, at 10 K/ps from 1,900 to 700 K, at no pressure. 5 more of this film's cells were dropped for beginning to crystallise. r²SCAN relaxed the cells to zero pressure, though a cube keeps a shear stress of about 1 GPa, and aged them: it put a vacancy (neutral, and +2) or a proton at each O, or a hydride beside each metal atom, relaxed, undid that and relaxed again, and kept any form that was over 0.04 eV lower with no O–O or metal–metal bond. A wider search can still find lower ones. A sputtered or ALD film isn't made so, and its structure may differ.", "known_errors": "At 30 sites of ten such defects in three compositions, r²SCAN's search was repeated with up to twice the starts and other random shakes. Of their 55 forms, 51 kept their energy within 0.05 eV. The other four differed by 0.3 to 0.5 eV (20 to 35% of r²SCAN's mean gap), two each way, so a search can miss a lower form. In cells four times as large, relaxed again in r²SCAN at the lower cutoff and with no new search, 55 formation energies moved by 0.13 eV, and 39 levels by 0.12 (root mean squares; both about 9% of that gap). Those of charged added O, of two holes and of two trapped electrons moved by up to 0.5. At the same structures, 16 r²SCAN levels differed in VASP by 0.04 eV, and 47 formation energies by 0.08 (root mean squares; 3 and 6% of that gap).", "lab_check": "No energy or level of this defect in an amorphous film was compared with a measurement, so those and their trends with composition are unchecked.", "cell": {"atoms": "In36 Zn36 O90", "side_Å": 12.82, "film's_density_g/cm³": 6.32}, "site": "cell 1, site 152, an O that was chosen beside its cell's widest void", "cell's_gap_eV": {"r²SCAN": 1.0, "HSE06": 2.09, "DD-PBE0": 2.76, "HISS": 2.97, "HSE06, relaxed": 2.17}, "charges": [{"charge": "0", "starting_structures": "27", "it_is": "an N₂ molecule", "bonds": ["N–N at 1.094 Å"], "its_anions": [{"atom": "N", "its_metals_(and_how_many_O_each_has)": "In at 2.34 Å (5 O)", "Bader_charge_e": -0.1}, {"atom": "N", "its_metals_(and_how_many_O_each_has)": "In at 2.52 Å (5 O)", "Bader_charge_e": -0.03}], "from_the_chosen_site_Å": 2.45, "film's_change": {"furthest_move": "O by 0.52 Å", "move_over_0.5_Å": "1 O"}, "atoms_within_3.5_Å_xyz": "N 0.11 0.03 0.53; N -0.11 -0.03 -0.53; O 0.07 2.41 -0.81; O -1.86 -1.87 -0.22; O 1.57 -2.00 1.17; In 1.80 -0.19 2.15; O -1.90 0.96 1.85; Zn -1.60 2.27 0.53; O 0.56 -2.29 -1.66; Zn 2.02 1.94 -0.80; In -1.40 -1.37 -2.23; O 2.88 0.93 0.62; O 1.61 0.88 -2.62; Zn 1.79 -1.04 -2.55; In -0.32 -3.10 1.07; In -2.93 -0.80 1.39; O -1.54 0.57 -2.98", "its_own_atoms'_wavenumbers_cm⁻¹": [2372, 316, 278, 250, 188, 166], "formation_energy_eV": {"r²SCAN": 1.49, "HSE06": 1.95, "DD-PBE0": 1.93, "HISS": 1.89, "HSE06, relaxed": 1.96}, "to_add_for_a_free_energy_eV": {"against": "1 bar of N₂", "100 °C": 0.64}}], "note_on_the_runs": "A run of rough relaxations has up to four, with the time of all and the steps of the longest.", "run_times": ["rough r²SCAN relaxations of a search, in our DFT code, 8 runs (162 to 164 atoms): 134 to 2,616 s each on 4 vCPUs (AMD EPYC, Intel Xeon).", "relaxations with a learned potential, and not DFT (164 atoms): 7 s on one shared H100.", "r²SCAN relaxation and single point, in our DFT code (164 atoms): 157 s on 8 vCPUs (AMD EPYC).", "single points in HSE06, DD-PBE0, HISS, with the search for lower states, in our DFT code (164 atoms): 43 s on one H100.", "HSE06 relaxation and single point, in our DFT code (164 atoms): 36 s on one H100.", "r²SCAN force constants by finite differences, in our DFT code, 2 runs (162 to 164 atoms): 218 to 681 s each on 8 vCPUs (AMD EPYC, Intel Xeon).", "the molecule N₂ in each method, with its modes, in our DFT code (2 atoms): 198 s on 8 vCPUs (Intel Xeon).", "rough r²SCAN relaxations of a search, in our DFT code (162 atoms): 13 s on one H200.", "r²SCAN relaxation and single point, in our DFT code (162 atoms): 11 s on one H200.", "single points in HSE06, DD-PBE0, HISS, with the search for lower states, in our DFT code (162 atoms): 38 s on one H200.", "HSE06 relaxation and single point, in our DFT code (162 atoms): 19 s on one H200.", "single points in r²SCAN, HSE06, DD-PBE0, HISS, with the search for lower states, in our DFT code (162 atoms): 113 s on one H200.", "single points in HSE06, with the search for lower states, in our DFT code (162 atoms): 45 s on one H200."]}